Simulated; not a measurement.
{"material": "P-3m1 BaMg₂Bi₂(0001) on R-3c Al₂O₃(0001)", "family": "junctions of semiconductors and insulators", "design": {"substrate": "Al2O3", "film": "BaMg2Bi2", "fit": 1}, "method": "One abrupt interface between two stoichiometric slabs in vacuum, at 0 K, with the film strained to the substrate. Indices are on the axes of each space group's standard setting. Each crystal was relaxed beforehand in r²SCAN+rVV10 in VASP. The learned potential PET-MAD ranked its faces and endings, and with D3 chose the arrangement, and but for magnetic metals and some other magnets set the film's thinning and inner displacements and each slab's far face, which DFT holds as they are. r²SCAN+rVV10 in our DFT code (PAW, 480 eV, dipole correction) relaxed up to 6 Å on each side of the interface, and the same atoms of each slab alone, for up to three pairs of endings. The values are those of the pair with the highest work of separation less the cost of its two cuts, which is the potential's less what the bare slabs gain in DFT. Band edges are those of the unstrained bulk crystals in HSE06, plus any spin–orbit shift, lined up by the atoms' potentials in each slab's middle, and followed to the interface along any field there. The spin–orbit shifts of BaMg₂Bi₂ are HSE06's own, on that build. They're how far the whole zone's edges move, against the mean potential, when the coupling is turned on.", "check_against_measurements": {"summary": "The valence offsets were compared with published measurements on 103 pairs, whatever face was measured, and the conduction offsets on 40, many of them derived from measured gaps. They were 0.91 and 0.93 eV off (root mean square). Half of the valence offsets were within 0.38 eV, but 19 missed by over 1 eV, and the worst by 3.9 eV. Sorted afterwards, those with a face that is said to be made neutral by a partly filled plane, or with a warning of a field, did no better than predicting no change, and those with a gap of over 6 eV were about 1.2 eV off. The work and the dipole are unchecked. About a fifth of the library was added after this comparison: most of its magnets, ordered alloys and semimetals, every crystal of over 24 atoms, and those with Pr, Nd or a noble gas.", "properties": {"valence offset": {"bar": "missed, with a mean error in a change of 0.92 eV, against a bar of 0.35 and 1.76 for predicting no change", "least_change_taken_as_resolved": "0.95 eV"}, "conduction offset": {"bar": "missed, with a mean error in a change of 0.70 eV, against a bar of 0.35 and 1.42 for predicting no change", "least_change_taken_as_resolved": "0.95 eV"}}}, "known_limit": "Our DFT code often warns that a k-mesh, which is shifted off Γ, lacks the crystal's symmetry. For 107 bulk crystals with that warning, the HSE06 gaps were within 0.1 eV of VASP's. Its effect on the slabs is untested.", "warnings": ["Nothing tests how far the two crystals would react in time, or whether this interface could be grown. Other faces, endings or oxygen contents can give very different values."], "caution": "Some of these results are doubtful; see the notes after them.", "substrate": {"formula": "Al2O3", "space_group": "R-3c", "lattice_lengths_A": [4.749, 4.749, 12.952], "face": "(0001)", "cells_in_the_ending": 1, "outer_planes_before_relaxing": "Al, O₃ at 0.8 Å, Al at 1.7 Å, Al at 2.2 Å", "on_the_relaxed_bare_face": "each element's outermost atom lies at a depth of 0.0 Å for Al and 0.2 Å for O", "hse06_gap_eV": 8.2, "r2scan_rvv10_gap_without_spin_orbit_coupling_eV": 7.18, "spin_orbit_coupling_included": false, "bare_ionisation_energy_eV": 7.6, "bare_electron_affinity_eV": -0.6}, "film": {"formula": "BaMg2Bi2", "space_group": "P-3m1", "lattice_lengths_A": [4.86, 4.86, 8.248], "face": "(0001)", "cells_in_the_ending": 1, "outer_planes_before_relaxing": "Mg, Bi at 0.9 Å", "on_the_relaxed_bare_face": "each element's outermost atom lies at a depth of 0.0 Å for Mg, 0.6 Å for Bi and 3.0 Å for Ba", "note": "The lattice lengths are the unstrained crystal's, and the bare levels the strained film's.", "hse06_gap_eV": 0.49, "r2scan_rvv10_gap_without_spin_orbit_coupling_eV": 1.05, "spin_orbit_coupling_included": true, "bare_ionisation_energy_eV": 3.29, "bare_electron_affinity_eV": 2.8}, "fit": "1 cell of BaMg₂Bi₂(0001) on 1 of Al₂O₃(0001), with [1-210] along [1-210], in 19.5 Å² and 55 atoms; the film is strained by −2.3% and −2.3% in the plane and +1.7% along its normal", "values": {"valence_offset_eV": 5.05, "conduction_offset_eV": -2.66, "work_of_separation_J_per_m2": 2.11, "shortest_distance_across_A": 2.23, "interface_dipole_eV": 0.74, "alignment": "straddling (type I), with the lower conduction edge in BaMg₂Bi₂ and the higher valence edge in BaMg₂Bi₂"}, "standard_errors": {}, "definitions": {"valence_offset_eV": "The film's valence edge less the substrate's.", "conduction_offset_eV": "The film's conduction edge less the substrate's.", "work_of_separation_J_per_m2": "The energy to part the interface into two relaxed slabs, with the film still strained.", "shortest_distance_across_A": "The shortest distance between an atom of the substrate and one of the film.", "interface_dipole_eV": "How far joining raises the film's levels against the substrate's, from where a common vacuum level puts them."}, "search": ["the learned potential PET-MAD, with D3's dispersion, relaxed 32 placings, and has a work of separation of 2.00 J/m² for this one", "Al₂O₃ ends, before relaxing and in one cell of its face, in Al, O₃ at 0.8 Å, Al at 1.7 Å, Al at 2.2 Å", "BaMg₂Bi₂ ends, before relaxing and in one cell of its face, in Mg, Bi at 0.9 Å"], "other_endings": [], "bonding": "shortest distance across 2.23 Å (Mg–O, the film's atom first); contacts within 1.17 times their covalent radii and 0.7 Å of both atoms' shortest: Mg–O 15.4 per nm² at 2.23–2.24 Å, Bi–Al 5.1 per nm² at 2.62 Å, Mg–Al 5.1 per nm² at 2.93 Å", "structure": {"cell_A": [[4.749, 0.0, 0.0], [-2.375, 4.113, 0.0], [0.0, 0.0, 53.76]], "symbols": "Al O O O Al Al O O O Al Al O O O Al Al O O O Al Al O O O Al Al O O O Al Al O O O Al Al O O O Al Mg Bi Ba Bi Mg Mg Bi Ba Bi Mg Mg Bi Ba Bi Mg", "substrate_atoms": 40, "positions_from_the_learned_potential_A": [[0.0, 2.74, 6.7], [0.8, 1.27, 6.89], [3.25, 0.06, 6.89], [3.07, 2.78, 6.89], [2.37, 1.37, 7.78], [2.37, 4.11, 8.04], [1.64, 0.09, 9.04], [3.85, 1.37, 9.04], [1.63, 2.65, 9.04], [0.0, 2.74, 9.91], [2.37, 1.37, 10.37], [0.73, 4.0, 11.22], [-1.45, 2.74, 11.22], [0.73, 1.48, 11.22], [2.37, 4.11, 12.05], [0.0, 2.74, 12.54], [1.65, 2.85, 13.38], [-0.92, 4.11, 13.38], [4.02, 1.26, 13.38], [2.37, 1.37, 14.21], [0.0, 0.0, 14.7], [3.1, 2.63, 15.53], [0.92, 1.37, 15.53], [3.1, 0.11, 15.53], [-0.0, 2.74, 16.37], [2.37, 1.37, 16.85], [-0.73, 1.48, 17.69], [1.45, 2.74, 17.69], [-0.73, 4.0, 17.69], [-0.0, 0.0, 18.52], [-0.0, 2.74, 19.0], [0.73, 1.27, 19.86], [3.28, 0.0, 19.86], [3.11, 2.84, 19.86], [2.37, 1.37, 20.77], [4.75, 0.0, 21.13], [1.6, 0.12, 22.01], [3.85, 1.32, 22.01], [1.68, 2.67, 22.01], [0.0, 2.74, 22.52], [-0.01, 2.73, 47.06], [2.37, 1.36, 46.43], [2.37, 4.11, 44.1], [-0.0, 2.74, 41.85], [2.37, 1.36, 40.89], [-0.0, 2.74, 38.89], [2.37, 1.36, 37.93], [2.37, 4.11, 35.7], [-0.0, 2.74, 33.47], [2.37, 1.36, 32.5], [-0.0, 2.74, 30.5], [2.37, 1.36, 29.54], [2.37, 4.11, 27.3], [0.0, 2.74, 25.16], [2.37, 1.37, 23.76]], "relaxed_positions_A": [[0.0, 2.74, 6.7], [0.8, 1.27, 6.89], [3.25, 0.06, 6.89], [3.07, 2.78, 6.89], [2.37, 1.37, 7.78], [2.37, 4.11, 8.04], [1.64, 0.09, 9.04], [3.85, 1.37, 9.04], [1.63, 2.65, 9.04], [0.0, 2.74, 9.91], [2.37, 1.37, 10.37], [0.73, 4.0, 11.22], [-1.45, 2.74, 11.22], [0.73, 1.48, 11.22], [2.37, 4.11, 12.05], [0.0, 2.74, 12.54], [1.65, 2.85, 13.38], [-0.92, 4.11, 13.38], [4.02, 1.26, 13.38], [2.37, 1.37, 14.21], [0.0, 0.0, 14.7], [3.1, 2.63, 15.53], [0.92, 1.37, 15.53], [3.1, 0.11, 15.53], [0.0, 2.74, 16.37], [2.37, 1.37, 16.85], [-0.73, 1.48, 17.69], [1.45, 2.74, 17.69], [-0.73, 4.0, 17.69], [-0.0, -0.0, 18.53], [-0.0, 2.74, 19.01], [0.73, 1.27, 19.86], [3.28, 0.0, 19.86], [3.11, 2.84, 19.86], [2.37, 1.37, 20.77], [4.75, -0.0, 21.15], [1.6, 0.12, 22.02], [3.85, 1.33, 22.02], [1.68, 2.67, 22.02], [0.0, 2.74, 22.56], [-0.0, 2.75, 47.06], [2.37, 1.38, 46.43], [2.37, 4.12, 44.09], [-0.0, 2.75, 41.85], [2.37, 1.38, 40.88], [-0.0, 2.75, 38.89], [2.37, 1.38, 37.92], [2.37, 4.12, 35.69], [-0.0, 2.75, 33.46], [2.37, 1.38, 32.5], [-0.0, 2.75, 30.5], [2.37, 1.38, 29.54], [2.38, 4.12, 27.31], [0.0, 2.75, 25.19], [2.38, 1.37, 23.71]], "largest_force_eV_per_A": 0.066}, "notes_on_the_results": {"warnings": ["The comparison with measurements had no search of the whole zone, and took every spin–orbit shift from r²SCAN, so it doesn't test how the edges of BaMg₂Bi₂ are found here."]}, "run_times": ["structure search with the learned potential PET-MAD and D3 (55 atoms): 218 s on 16 vCPUs (AMD EPYC).", "r²SCAN+rVV10 potentials and edges of a bulk crystal in our DFT code, 2 runs (5 to 10 atoms): 4 to 8 s each on 16 vCPUs (AMD EPYC).", "HSE06 band edges of a bulk crystal in our DFT code, 2 runs (5 to 10 atoms): 9 to 20 s each on 16 vCPUs (AMD EPYC, Intel Xeon).", "r²SCAN+rVV10 relaxation of a slab in our DFT code, 3 runs (15 to 55 atoms): 20 to 119 s each on 16 vCPUs (AMD EPYC).", "r²SCAN+rVV10 single point of a slab in our DFT code, 3 runs (15 to 55 atoms): 8 to 46 s each on 16 vCPUs (AMD EPYC).", "HSE06 band edges of Al₂O₃, at listed points and over the zone, in our DFT code (10 atoms): 9 s on 16 vCPUs (AMD EPYC).", "HSE06 band edges of BaMg₂Bi₂, at listed points and over the zone, in our DFT code (5 atoms): 14 s on 16 vCPUs (Intel Xeon).", "HSE06 band edges of BaMg₂Bi₂ over the zone, without and with spin–orbit coupling, each started from r²SCAN, in our DFT code (5 atoms): 392 s on 16 vCPUs (Intel Xeon)."]}